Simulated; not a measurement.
{"formula": "AgBS4O14", "space_group": "P2_1/c", "property": "effective masses", "method": {"name": "r²SCAN without spin–orbit coupling or phonons, as the bare bands' conductivity masses, averaged over each edge's carriers at 300 K", "program": "The DFT code and BoltzTraP2 26.3.1", "known_error": "We have no test on bands as narrow as its holes', whose masses depend strongly on the functional, and whose real carriers often hop as small polarons, while in our tests the electrons' masses of 12 semiconductors were 8% off HSE06's."}, "notes": ["A carrier's mass is the harmonic mean over directions.", "The distance to the next band is the least at one k-point, among the states within 0.1 eV of the edge.", "A density-of-states mass gives the effective density of states at 300 K, and can lie under the conductivity mass where a band isn't parabolic.", "Values are capped at 50 mₑ. A heavier mass is only rough, and the interpolation's noise can make it far too light.", "Coordinates of k are in the reciprocal axes of the conventional cell.", "The remaining notes are on the crystal's structure and ground state.", "r²SCAN puts Cu's and Ag's filled d levels too high, so such a compound's gap is typically 0.8 to 1.5 eV too narrow, and can close."], "caution": "Some of these results are doubtful; see the notes after them.", "values": {"electron_mass_mₑ": 0.7, "electron_masses_by_direction_mₑ": {"at 5° from the normal to the ab plane": 0.64, "at 5° from a": 0.73, "along b": 0.74}, "electron_density_of_states_mass_mₑ": 0.69, "effective_density_of_conduction_states_at_300_K_per_cm3": 1.4e+19, "conduction_bottom_at": "Γ", "distance_to_the_next_conduction_band_eV": 0.61, "hole_mass_mₑ": "over 50", "hole_masses_by_direction_mₑ": {"along c": "over 50", "along b": "over 50", "normal to the bc plane": "over 50"}, "hole_density_of_states_mass_mₑ": 25, "effective_density_of_valence_states_at_300_K_per_cm3": 3.2e+21, "valence_top_at": "zone-boundary point k = (0.5, 0, 0)", "distance_to_the_next_valence_band_eV": 0.0}, "structure": {"cell": {"a": 10.995, "b": 8.699, "c": 12.891, "beta": 109.35}, "sites": [["Ag", "4e", 0.2055, 0.2325, 0.0765], ["B", "4e", 0.2605, 0.7232, 0.3334], ["S", "4e", 0.0843, 0.6184, 0.677], ["S", "4e", 0.118, 0.5989, 0.9057], ["S", "4e", 0.305, 0.0789, 0.8548], ["S", "4e", 0.4467, 0.6211, 0.265], ["O", "4e", 0.0416, 0.1498, 0.8957], ["O", "4e", 0.0374, 0.7243, 0.9115], ["O", "4e", 0.0651, 0.5269, 0.7817], ["O", "4e", 0.1321, 0.0299, 0.4756], ["O", "4e", 0.1478, 0.7309, 0.23], ["O", "4e", 0.1711, 0.527, 0.6421], ["O", "4e", 0.2233, 0.1307, 0.7502], ["O", "4e", 0.252, 0.6552, 0.9088], ["O", "4e", 0.2567, 0.5742, 0.3857], ["O", "4e", 0.3392, 0.1781, 0.9474], ["O", "4e", 0.3704, 0.5846, 0.1557], ["O", "4e", 0.3835, 0.7462, 0.3148], ["O", "4e", 0.4202, 0.1552, 0.2076], ["O", "4e", 0.4433, 0.0259, 0.8446]], "relaxed_in": "r²SCAN", "starting_structure": "a guess, made by putting other elements into another crystal's structure, and relaxing or resizing it with learned potentials"}, "ground_state": {"method": "r²SCAN", "program": "dft", "energy_above_hull_meV_per_atom": 0, "magnetic_order": "none"}, "notes_on_the_results": {"notes": ["The valence band comes within 0.02 eV of its top at Γ too.", "Holes, whose edge lies at the zone-boundary point k = (0.5, 0, 0): 110 mₑ along c, 220 along b and 590 normal to the bc plane, with a harmonic mean of 200. Their band comes within 0.02 eV of that edge at Γ, where the gap counts as direct. Their density-of-states mass, with all bands and valleys, is 25.3 mₑ. At the edge's own wavevector, the next band lies 0.02 eV lower. Among the states within 0.1 eV of the edge, that vertical distance falls to zero.", "A check of the slopes at some points suggests that the interpolation makes the holes about 9% too heavy."]}, "run_times": {"this_property": ["r²SCAN single point with band energies, 7 runs (80 atoms, 12 k-points): from 20 s (bands at 18 k-points) to 11 min (bands at 320 k-points) on 16 vCPUs, summing to 21 min.", "BoltzTraP2, band interpolation and Boltzmann transport (80 atoms, 20 bands, 353 irreducible k-points): 11 s on 4 vCPUs (AMD EPYC).", "Together these used 5.5 vCPU-hours."]}}